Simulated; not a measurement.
{"material": "I-42d CuBSe₂(110) on R-3c Ba₃W₂O₉(01-12)", "family": "junctions of semiconductors and insulators", "design": {"substrate": "Ba3W2O9", "film": "CuBSe2", "fit": 1}, "method": "One abrupt interface between two stoichiometric slabs in vacuum, at 0 K, with the film strained to the substrate. Indices are on the axes of each space group's standard setting. Each crystal was relaxed beforehand in r²SCAN+rVV10 in VASP. The learned potential PET-MAD ranked its faces and endings, and with D3 chose the arrangement, and but for magnetic metals and some other magnets set the film's thinning and inner displacements and each slab's far face, which DFT holds as they are. r²SCAN+rVV10 in our DFT code (PAW, 480 eV, dipole correction) relaxed up to 6 Å on each side of the interface, and the same atoms of each slab alone, for up to three pairs of endings. The values are those of the pair with the highest work of separation less the cost of its two cuts, which is the potential's less what the bare slabs gain in DFT. Band edges are those of the unstrained bulk crystals in HSE06, plus any spin–orbit shift from r²SCAN in VASP, lined up by the atoms' potentials in each slab's middle, and followed to the interface along any field there.", "check_against_measurements": {"summary": "The valence offsets were compared with published measurements on 103 pairs, whatever face was measured, and the conduction offsets on 40, many of them derived from measured gaps. They were 0.91 and 0.93 eV off (root mean square). Half of the valence offsets were within 0.38 eV, but 19 missed by over 1 eV, and the worst by 3.9 eV. Sorted afterwards, those with a face that is said to be made neutral by a partly filled plane, or with a warning of a field, did no better than predicting no change, and those with a gap of over 6 eV were about 1.2 eV off. The work and the dipole are unchecked. About a fifth of the library was added after this comparison: most of its magnets, ordered alloys and semimetals, every crystal of over 24 atoms, and those with Pr, Nd or a noble gas.", "properties": {"valence offset": {"bar": "missed, with a mean error in a change of 0.92 eV, against a bar of 0.35 and 1.76 for predicting no change", "least_change_taken_as_resolved": "0.95 eV"}, "conduction offset": {"bar": "missed, with a mean error in a change of 0.70 eV, against a bar of 0.35 and 1.42 for predicting no change", "least_change_taken_as_resolved": "0.95 eV"}}}, "known_limit": "Our DFT code often warns that a k-mesh, which is shifted off Γ, lacks the crystal's symmetry. For 107 bulk crystals with that warning, the HSE06 gaps were within 0.1 eV of VASP's. Its effect on the slabs is untested.", "warnings": ["Only those faces of Ba₃W₂O₉ that have small cells were tried, so it may have one of lower energy.", "Nothing tests how far the two crystals would react in time, or whether this interface could be grown. Other faces, endings or oxygen contents can give very different values."], "caution": "Some of these results are doubtful; see the notes after them.", "substrate": {"formula": "Ba3W2O9", "space_group": "R-3c", "lattice_lengths_A": [10.1, 10.1, 13.839], "face": "(01-12)", "cells_in_the_ending": 1, "outer_planes_before_relaxing": "O₂, Ba₂O₂ at 0.9 Å, W₂O₂ at 1.6 Å, O₂ at 1.8 Å (the cut goes through a plane of O₄, and leaves it partly filled, with O₂)", "on_the_relaxed_bare_face": "each element's outermost atom lies at a depth of 0.0 Å for O, 1.0 Å for Ba and 1.3 Å for W", "hse06_gap_eV": 4.92, "r2scan_rvv10_gap_without_spin_orbit_coupling_eV": 3.89, "spin_orbit_coupling_included": true, "bare_ionisation_energy_eV": 7.13, "bare_electron_affinity_eV": 2.21}, "film": {"formula": "CuBSe2", "space_group": "I-42d", "lattice_lengths_A": [5.273, 5.273, 9.643], "face": "(110)", "cells_in_the_ending": 1, "outer_planes_before_relaxing": "CuBSe, Se at 0.3 Å, CuBSe at 2.0 Å, Se at 2.2 Å", "on_the_relaxed_bare_face": "each element's outermost atom lies at a depth of 0.0 Å for Se, 0.9 Å for Cu and 1.0 Å for B", "note": "The lattice lengths are the unstrained crystal's, and the bare levels the strained film's.", "hse06_gap_eV": 2.34, "r2scan_rvv10_gap_without_spin_orbit_coupling_eV": 1.66, "spin_orbit_coupling_included": true, "bare_ionisation_energy_eV": 5.53, "bare_electron_affinity_eV": 3.18}, "fit": "2 cells of CuBSe₂(110) on 1 of Ba₃W₂O₉(01-12), with [1-10] along [01-1-1], in 75.1 Å² and 192 atoms; the film is strained by +4.7% and −0.3% in the plane and −1.6% along its normal", "values": {"valence_offset_eV": 3.71, "conduction_offset_eV": 1.13, "work_of_separation_J_per_m2": 0.61, "shortest_distance_across_A": 1.41, "interface_dipole_eV": 2.1, "alignment": "staggered (type II), with the lower conduction edge in Ba₃W₂O₉ and the higher valence edge in CuBSe₂"}, "standard_errors": {}, "definitions": {"valence_offset_eV": "The film's valence edge less the substrate's.", "conduction_offset_eV": "The film's conduction edge less the substrate's.", "work_of_separation_J_per_m2": "The energy to part the interface into two relaxed slabs, with the film still strained.", "shortest_distance_across_A": "The shortest distance between an atom of the substrate and one of the film.", "interface_dipole_eV": "How far joining raises the film's levels against the substrate's, from where a common vacuum level puts them."}, "search": ["the learned potential PET-MAD, with D3's dispersion, relaxed 32 placings, and has a work of separation of 0.73 J/m² for this one", "Ba₃W₂O₉ ends, before relaxing and in one cell of its face, in O₂, Ba₂O₂ at 0.9 Å, W₂O₂ at 1.6 Å, O₂ at 1.8 Å (the cut goes through a plane of O₄, and leaves it partly filled, with O₂)", "CuBSe₂ ends, before relaxing and in one cell of its face, in CuBSe, Se at 0.3 Å, CuBSe at 2.0 Å, Se at 2.2 Å"], "other_endings": [], "bonding": "shortest distance across 1.41 Å (B–O, the film's atom first); contacts within 1.17 times their covalent radii and 0.7 Å of both atoms' shortest: B–O 2.7 per nm² at 1.41–1.46 Å, Se–Ba 4.0 per nm² at 3.19–3.39 Å, Cu–Ba 2.7 per nm² at 3.26–3.70 Å", "structure": {"cell_A": [[7.435, 0.0, 0.0], [0.0, 10.1, 0.0], [0.0, 0.0, 53.76]], "symbols": "O O Ba Ba O O W W O O O O Ba Ba O O O O O O W W O O Ba Ba O O O O Ba Ba O O W W O O O O Ba Ba O O O O O O W W O O Ba Ba O O O O Ba Ba O O W W O O O O Ba Ba O O O O O O W W O O Ba Ba O O O O Ba Ba O O W W O O O O Ba Ba O O O O O O W W O O Ba Ba O O Se Cu B Se Se Cu B Se Se Cu B Se Se Cu B Se Se Cu B Se Se Cu B Se Se Cu B Se Se Cu B Se Se Cu B Se Se Cu B Se Se Cu B Se Se Cu B Se Se Cu B Se Se Cu B Se Se Cu B Se Se Cu B Se Se Cu B Se Se Cu B Se Se Cu B Se Se Cu B Se", "substrate_atoms": 112, "positions_from_the_learned_potential_A": [[0.38, 1.06, 6.78], [4.1, 3.99, 6.78], [1.54, 3.4, 7.78], [5.26, 1.65, 7.78], [1.57, 8.51, 7.59], [5.29, 6.64, 7.59], [1.0, 0.01, 8.11], [4.71, 5.04, 8.11], [2.64, 0.84, 8.37], [6.36, 4.21, 8.37], [6.58, 9.45, 8.57], [2.86, 5.7, 8.57], [0.08, 6.86, 9.34], [3.8, 8.3, 9.34], [0.16, 1.53, 9.44], [3.87, 3.52, 9.43], [4.88, 5.76, 10.11], [1.16, 9.39, 10.11], [1.38, 4.23, 10.29], [5.1, 0.82, 10.29], [3.0, 5.03, 10.54], [6.72, 0.03, 10.54], [2.52, 6.69, 11.1], [6.23, 8.46, 11.1], [2.44, 1.63, 11.15], [6.16, 3.42, 11.15], [3.62, 4.26, 12.06], [7.34, 0.79, 12.06], [7.29, 5.86, 12.2], [3.57, 9.29, 12.2], [1.03, 8.43, 13.04], [4.75, 6.72, 13.04], [0.97, 3.41, 13.08], [4.69, 1.64, 13.08], [0.49, 5.05, 13.69], [4.21, 0.0, 13.69], [2.08, 5.88, 13.96], [5.8, 9.27, 13.96], [6.01, 4.31, 14.04], [2.3, 0.74, 14.04], [7.01, 1.72, 14.84], [3.3, 3.33, 14.84], [7.01, 6.52, 14.84], [3.3, 8.63, 14.84], [4.3, 0.74, 15.63], [0.58, 4.31, 15.63], [0.8, 9.27, 15.71], [4.51, 5.88, 15.71], [2.39, 0.0, 15.98], [6.11, 5.05, 15.98], [1.9, 1.64, 16.59], [5.62, 3.41, 16.59], [1.84, 6.72, 16.63], [5.56, 8.43, 16.63], [3.02, 9.29, 17.48], [6.74, 5.86, 17.48], [6.71, 0.81, 17.62], [2.99, 4.24, 17.62], [0.46, 3.38, 18.47], [4.18, 1.67, 18.47], [0.4, 8.46, 18.51], [4.12, 6.69, 18.51], [7.35, 0.0, 19.11], [3.63, 5.05, 19.11], [1.5, 0.83, 19.39], [5.22, 4.22, 19.39], [5.44, 9.36, 19.47], [1.72, 5.79, 19.47], [6.44, 6.77, 20.26], [2.72, 8.38, 20.26], [6.44, 1.47, 20.26], [2.72, 3.58, 20.26], [3.72, 5.79, 21.05], [0.0, 9.36, 21.05], [0.22, 4.22, 21.14], [3.94, 0.83, 21.14], [1.81, 5.05, 21.41], [5.53, 0.0, 21.41], [1.33, 6.69, 22.01], [5.04, 8.46, 22.01], [1.27, 1.67, 22.05], [4.99, 3.38, 22.05], [2.45, 4.23, 22.91], [6.18, 0.81, 22.91], [6.1, 5.96, 23.17], [2.44, 9.14, 23.18], [7.3, 8.47, 23.88], [3.59, 6.7, 23.91], [7.21, 3.49, 24.03], [3.54, 1.55, 23.99], [6.68, 5.12, 24.64], [3.02, 10.04, 24.63], [0.87, 5.91, 24.88], [4.64, 9.24, 24.9], [4.81, 4.35, 24.93], [1.16, 0.65, 24.89], [5.89, 1.75, 25.62], [2.18, 3.35, 25.51], [5.79, 6.53, 25.91], [2.14, 8.63, 25.97], [3.13, 0.69, 26.59], [6.77, 4.37, 26.6], [7.13, 9.35, 26.74], [3.32, 5.77, 26.69], [1.26, 0.19, 26.95], [4.89, 4.87, 26.95], [0.68, 1.85, 27.07], [4.29, 3.23, 27.21], [0.84, 6.71, 27.34], [4.64, 8.61, 27.45], [1.42, 10.0, 28.81], [5.14, 5.37, 28.74], [4.92, 9.42, 46.98], [2.91, 8.66, 46.09], [6.41, 8.65, 46.03], [4.47, 4.61, 46.38], [6.49, 6.98, 44.89], [4.78, 0.44, 44.86], [4.73, 5.79, 44.69], [2.99, 6.96, 44.51], [4.89, 4.49, 43.01], [6.59, 8.26, 42.87], [2.83, 8.24, 42.86], [4.54, 9.49, 42.72], [2.67, 6.98, 41.19], [4.7, 5.73, 41.03], [4.7, 0.67, 41.03], [6.72, 6.98, 40.87], [4.86, 9.51, 39.36], [2.83, 8.26, 39.2], [6.56, 8.24, 39.2], [4.53, 4.46, 39.04], [6.39, 6.98, 37.52], [4.7, 0.68, 37.36], [4.7, 5.72, 37.36], [3.01, 6.98, 37.2], [4.86, 4.46, 35.69], [6.55, 8.26, 35.53], [2.84, 8.24, 35.53], [4.53, 9.51, 35.37], [2.69, 6.93, 33.87], [4.74, 5.7, 33.63], [4.7, 0.69, 33.7], [6.74, 7.0, 33.55], [4.85, 9.5, 32.09], [2.82, 8.19, 31.88], [6.64, 8.37, 31.92], [4.61, 4.46, 31.62], [6.44, 7.24, 30.22], [1.1, 6.17, 30.59], [4.75, 5.87, 29.99], [3.08, 7.07, 29.82], [1.21, 4.37, 46.98], [6.63, 3.61, 46.09], [2.69, 3.6, 46.03], [0.75, 9.66, 46.38], [2.77, 1.93, 44.89], [1.06, 5.49, 44.86], [1.02, 0.74, 44.69], [6.71, 1.91, 44.51], [1.17, 9.54, 43.01], [2.88, 3.21, 42.87], [6.55, 3.19, 42.86], [0.82, 4.44, 42.72], [6.39, 1.93, 41.19], [0.98, 0.68, 41.03], [0.98, 5.72, 41.03], [3.01, 1.93, 40.87], [1.15, 4.46, 39.36], [6.55, 3.21, 39.2], [2.84, 3.19, 39.2], [0.81, 9.51, 39.04], [2.67, 1.93, 37.52], [0.98, 5.73, 37.36], [0.98, 0.67, 37.36], [6.72, 1.93, 37.2], [1.15, 9.51, 35.69], [2.83, 3.21, 35.53], [6.56, 3.19, 35.53], [0.81, 4.46, 35.37], [6.4, 1.94, 33.84], [1.02, 0.74, 33.72], [0.97, 5.7, 33.69], [3.04, 1.98, 33.52], [1.1, 4.38, 32.04], [6.51, 2.99, 31.65], [2.89, 3.23, 31.78], [0.89, 9.56, 31.73], [2.69, 2.07, 30.11], [4.76, 1.04, 30.44], [1.01, 0.67, 29.95], [6.76, 1.81, 29.63]], "relaxed_positions_A": [[0.38, 1.06, 6.78], [4.1, 3.99, 6.78], [1.54, 3.4, 7.78], [5.26, 1.65, 7.78], [1.57, 8.51, 7.59], [5.29, 6.64, 7.59], [1.0, 0.01, 8.11], [4.71, 5.04, 8.11], [2.64, 0.84, 8.37], [6.36, 4.21, 8.37], [6.58, 9.45, 8.57], [2.86, 5.7, 8.57], [0.08, 6.86, 9.34], [3.8, 8.3, 9.34], [0.16, 1.53, 9.44], [3.87, 3.52, 9.43], [4.88, 5.76, 10.11], [1.16, 9.39, 10.11], [1.38, 4.23, 10.29], [5.1, 0.82, 10.29], [3.0, 5.03, 10.54], [6.72, 0.03, 10.54], [2.52, 6.69, 11.1], [6.23, 8.46, 11.1], [2.44, 1.63, 11.15], [6.16, 3.42, 11.15], [3.62, 4.26, 12.06], [7.34, 0.79, 12.06], [7.29, 5.86, 12.2], [3.57, 9.29, 12.2], [1.03, 8.43, 13.04], [4.75, 6.72, 13.04], [0.97, 3.41, 13.08], [4.69, 1.64, 13.08], [0.49, 5.05, 13.69], [4.21, 0.0, 13.69], [2.08, 5.88, 13.96], [5.8, 9.27, 13.96], [6.01, 4.31, 14.04], [2.3, 0.74, 14.04], [7.01, 1.72, 14.84], [3.3, 3.33, 14.84], [7.01, 6.52, 14.84], [3.3, 8.63, 14.84], [4.3, 0.74, 15.63], [0.58, 4.31, 15.63], [0.8, 9.27, 15.71], [4.51, 5.88, 15.71], [2.39, 0.0, 15.98], [6.11, 5.05, 15.98], [1.9, 1.64, 16.59], [5.62, 3.41, 16.59], [1.84, 6.72, 16.63], [5.56, 8.43, 16.63], [3.02, 9.29, 17.48], [6.74, 5.86, 17.48], [6.71, 0.81, 17.62], [2.99, 4.24, 17.62], [0.46, 3.38, 18.47], [4.18, 1.67, 18.47], [0.4, 8.46, 18.51], [4.12, 6.69, 18.51], [7.35, 0.0, 19.11], [3.63, 5.05, 19.11], [1.5, 0.83, 19.39], [5.22, 4.22, 19.39], [5.44, 9.36, 19.47], [1.72, 5.79, 19.47], [6.44, 6.77, 20.26], [2.72, 8.38, 20.26], [6.44, 1.47, 20.26], [2.72, 3.58, 20.26], [3.72, 5.79, 21.05], [0.0, 9.36, 21.05], [0.22, 4.22, 21.14], [3.94, 0.83, 21.14], [1.81, 5.05, 21.41], [5.53, 0.0, 21.41], [1.33, 6.69, 22.01], [5.04, 8.46, 22.01], [1.27, 1.67, 22.05], [4.99, 3.38, 22.05], [2.45, 4.22, 22.89], [6.17, 0.82, 22.89], [6.1, 5.94, 23.11], [2.45, 9.13, 23.12], [7.28, 8.45, 23.95], [3.58, 6.68, 24.01], [7.24, 3.47, 23.97], [3.53, 1.55, 23.94], [6.7, 5.09, 24.59], [3.01, 10.04, 24.58], [0.88, 5.91, 24.84], [4.62, 9.25, 24.9], [4.85, 4.31, 24.86], [1.15, 0.61, 24.82], [5.89, 1.74, 25.58], [2.18, 3.31, 25.59], [5.79, 6.49, 25.85], [2.14, 8.63, 25.93], [3.09, 0.72, 26.53], [6.8, 4.35, 26.54], [7.13, 9.3, 26.67], [3.34, 5.69, 26.62], [1.25, 0.15, 26.93], [4.93, 4.84, 26.94], [0.63, 1.79, 27.01], [4.34, 3.2, 27.15], [0.86, 6.67, 27.36], [4.67, 8.8, 27.57], [1.41, 10.0, 28.78], [5.15, 5.32, 28.71], [4.92, 9.45, 46.92], [2.91, 8.69, 46.04], [6.41, 8.68, 45.97], [4.47, 4.64, 46.32], [6.48, 7.01, 44.84], [4.78, 0.47, 44.81], [4.73, 5.82, 44.64], [2.99, 6.99, 44.45], [4.88, 4.52, 42.96], [6.59, 8.29, 42.81], [2.83, 8.27, 42.8], [4.54, 9.52, 42.66], [2.67, 7.01, 41.13], [4.69, 5.76, 40.98], [4.7, 0.7, 40.97], [6.72, 7.01, 40.81], [4.86, 9.54, 39.3], [2.83, 8.29, 39.14], [6.55, 8.27, 39.14], [4.53, 4.49, 38.98], [6.39, 7.01, 37.46], [4.69, 0.71, 37.31], [4.7, 5.75, 37.3], [3.0, 7.01, 37.14], [4.86, 4.49, 35.63], [6.55, 8.29, 35.47], [2.84, 8.27, 35.47], [4.53, 9.54, 35.31], [2.68, 6.98, 33.8], [4.72, 5.75, 33.6], [4.7, 0.72, 33.65], [6.74, 7.03, 33.49], [4.86, 9.53, 31.99], [2.83, 8.23, 31.8], [6.64, 8.39, 31.86], [4.62, 4.49, 31.58], [6.45, 7.23, 30.16], [1.13, 6.23, 30.58], [4.76, 5.86, 29.96], [3.11, 7.06, 29.74], [1.2, 4.4, 46.92], [6.63, 3.64, 46.04], [2.69, 3.63, 45.97], [0.75, 9.69, 46.32], [2.77, 1.96, 44.84], [1.06, 5.52, 44.81], [1.01, 0.77, 44.64], [6.7, 1.94, 44.45], [1.17, 9.57, 42.96], [2.87, 3.24, 42.81], [6.55, 3.22, 42.8], [0.82, 4.47, 42.66], [6.39, 1.96, 41.13], [0.98, 0.71, 40.98], [0.98, 5.75, 40.97], [3.0, 1.96, 40.81], [1.14, 4.49, 39.3], [6.55, 3.24, 39.14], [2.84, 3.22, 39.14], [0.81, 9.54, 38.98], [2.67, 1.96, 37.46], [0.98, 5.76, 37.31], [0.98, 0.7, 37.3], [6.72, 1.96, 37.14], [1.14, 9.54, 35.63], [2.83, 3.24, 35.47], [6.55, 3.22, 35.47], [0.81, 4.49, 35.31], [6.39, 1.97, 33.78], [1.01, 0.77, 33.67], [0.97, 5.73, 33.64], [3.04, 2.0, 33.46], [1.13, 4.41, 31.99], [6.54, 3.05, 31.62], [2.9, 3.24, 31.74], [0.89, 9.59, 31.67], [2.71, 2.1, 30.03], [4.84, 1.12, 30.37], [1.02, 0.71, 29.92], [6.83, 1.91, 29.56]], "largest_force_eV_per_A": 0.083}, "notes_on_the_results": {"warnings": ["Ba₃W₂O₉'s bare levels, and so the dipole, are those of its partly filled plane, and may be far from a real surface's. So may the line-up, where the crystals hardly bond."]}, "run_times": ["structure search with the learned potential PET-MAD and D3 (192 atoms): 617 s on 16 vCPUs (AMD EPYC).", "r²SCAN+rVV10 potentials and edges of a bulk crystal in our DFT code, 2 runs (8 to 28 atoms): 9 to 11 s each on 16 vCPUs (AMD EPYC, Intel Xeon).", "HSE06 band edges of a bulk crystal in our DFT code (28 atoms): 9 s on 60 vCPUs (AMD EPYC).", "HSE06 band edges of a bulk crystal in our DFT code (8 atoms): 15 s on 16 vCPUs (AMD EPYC).", "r²SCAN+rVV10 relaxation of a slab in our DFT code, 3 runs (80 to 192 atoms): 76 to 1,428 s each on 16 vCPUs (AMD EPYC, Intel Xeon).", "r²SCAN+rVV10 single point of a slab in our DFT code, 3 runs (80 to 192 atoms): 48 to 485 s each on 16 vCPUs (AMD EPYC, Intel Xeon)."]}